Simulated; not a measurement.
{"formula": "CaAcAl3O7", "space_group": "P2_1", "property": "Bader charges", "method": {"name": "r²SCAN, with Bader's analysis of the density", "program": "our DFT code", "known_error": "In our tests on over 100 crystals, our DFT code's and VASP's mean charges of an element differed by 0.01 e in the median, and by about 0.3 e at most, in perchlorates, where our DFT code's match a calculation with all the electrons."}, "notes": ["Sites are numbered by element in the order of the structure's list, and are given only where an element's atoms differ by 0.05 e or more.", "A Bader charge is not an oxidation state: in a salt it's usually smaller, and in an alloy it also counts how the atoms share the space.", "Our own script averages the atoms' charges, and gives any maximum of the density on a bond between two like atoms of a non-metal or metalloid to those atoms.", "The values leave out spin–orbit coupling.", "The remaining notes are on the crystal's structure and ground state.", "The gap in r²SCAN is typically 20 to 30% too narrow, by our tests."], "values": {"mean_charges_e": {"Ca": 1.65, "Al": 2.55, "Ac": 2.33, "O": -1.66}, "charges_of_unlike_sites_e": {"O1": -1.61, "O2": -1.6, "O3": -1.68, "O4": -1.68, "O5": -1.69, "O6": -1.69, "O7": -1.68}, "mean_basin_volumes_Å3": {"Ca": 12.8, "Al": 3.5, "Ac": 21.3, "O": 16.7}}, "structure": {"cell": {"a": 5.225, "b": 7.884, "c": 7.857, "beta": 90.77}, "sites": [["Ca", "2a", 0.0192, 0, 0.4167], ["Al", "2a", 0.4602, 0.4755, 0.8783], ["Al", "2a", 0.4641, 0.1889, 0.5935], ["Al", "2a", 0.4984, 0.8309, 0.7563], ["Ac", "2a", 0.0028, 0.6675, 0.0987], ["O", "2a", 0.2039, 0.6846, 0.3966], ["O", "2a", 0.2085, 0.9653, 0.1136], ["O", "2a", 0.3068, 0.6719, 0.846], ["O", "2a", 0.3119, 0.408, 0.0711], ["O", "2a", 0.3157, 0.2289, 0.3964], ["O", "2a", 0.316, -0.0001, 0.6694], ["O", "2a", 0.3232, 0.3435, 0.7248]], "relaxed_in": "r²SCAN", "starting_structure": "a guess, made by putting other elements into another crystal's structure, and relaxing or resizing it with learned potentials"}, "ground_state": {"method": "r²SCAN", "program": "our DFT code", "energy_above_hull_meV_per_atom": 3, "magnetic_order": "none"}, "run_times": {"this_property": ["Our DFT code, r²SCAN single point with Bader charges (24 atoms, 126 k-points): 59 s on 16 vCPUs (Intel Xeon)."]}}